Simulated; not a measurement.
{"subject": "A substitution in water: the Si–O bond of Si(GeH₃)₃–OH, attacked in water by water, with 3 further water molecules", "context": "The cluster is a free molecule that stands for one site of SiGe, with no lattice to hold it. The etchant is met in rinses and every aqueous bath. Clusters and etchants are crossed systematically, so this needn't be a workable etch, and one step's rate isn't a film's etch rate.", "cluster_smiles": "[GeH3][Si:1]([GeH3])([GeH3])[OH:2]", "etchant_smiles": "[OH2:3]", "numbered_atoms": "1 is the centre, 2 leaves it, and 3 or an atom like it attacks. Protons on N, O, S and halogens are free to move, so the names are of the starting forms.", "total_charge": 0, "method": {"search": "A learned potential (OrbMol-v2), with a correction for the solvent that we fitted to DFT, searched at random for the complexes, intermediates and saddles, with protons passing directly or by way of the other molecules. It kept only paths on which the named etchant breaks the named bond, though a water may bind the centre too, and which leave the cluster's other bonds whole. So an attack by another of the molecules, on another bond or on a capping group may be faster. Most of that search ran on a quicker network that we taught to copy the potential, which then refined the lowest. All structures are closed shells, so no path by way of radicals, or of the solid's own electrons and holes, was searched.", "structures_and_vibrations": "B3LYP-D4 in PySCF, in a C-PCM continuum of water with SMD's radii (but at least 2 Å for metals), then converged the lowest candidates, followed each saddle downhill to both its ends by relaxations in short steps, and gave the vibrations, by differences of its forces. Its basis is def2-SVP on H to F, and def2-TZVP on heavier atoms without the main groups' f functions, with diffuse functions on N, chalcogens and halogens. Every structure, vibration and energy here is from DFT or beyond. ", "energies": "Final energies are single points by PySCF, in the def2-TZVPD basis with density fitting, in SMD's continuum of water at 25 °C, with SMD18's radii for Br and I and at least 2 Å for each metal. Elements past Kr have def2's scalar-relativistic core potentials, and there is no other relativity, no spin–orbit coupling and no counterpoise correction. The second continuum is C-PCM, with 1.2 times the van der Waals radii (1.32 Å for H, and at least 2.4 Å for metals) and no surface tensions. The values in a vacuum are on the same structures. There most ions with two or more negative charges don't bind their last electrons, which only the basis holds in.", "charges_and_bond_orders": "Charges, Wiberg's bond orders (both in intrinsic atomic orbitals) and frontier levels are ωB97M-V's in SMD. Atoms are numbered by their lines in that point's own structure, and angles are in degrees.", "free_energies": "A free energy adds to each method's energy the zero-point and thermal terms of a rigid rotor and harmonic oscillator, with Grimme's free-rotor entropy for soft modes, at 1 mol/L. Each state is the lowest arrangement that was found for it, with no symmetry number or entropy of conformers, so values are for one bond. Changes of conformer and of hydrogen bonds, the moves of protons away from an intermediate's centre or within the reactants' and products' complexes, and a metal's uptake of water are all taken to be fast.", "barriers_and_rates": "The barrier is the largest rise in free energy along the path, from the separate reactants, their complex, or any intermediate that is reached before that rise's top. B3LYP-D4, with estimated thermal terms, judges which minima off the path are so reached. But where such a minimum seemed deep enough to raise the barrier, and its way in lay within about 30 kJ/mol of that top, ωB97M-V at 25 °C settles it for all methods. Every method's barrier is along the path that is lowest by ωB97M-V, which needn't be its own lowest. Rates are Eyring's, with no tunnelling or recrossing. The continuum is that of pure water at 25 °C at every temperature, which is a rough stand-in for a hot or concentrated bath, and its own entropy is counted in the energy. Bringing molecules together costs a gas's entropy here, so a barrier from the separate reactants probably grows too fast with temperature, by roughly 15 kJ/mol in 100 K, and these rates give no reliable activation energy."}, "known_errors": "These calculations missed their check against measurements, in every method. On 31 measured rates of molecules in water, ωB97M-V's barriers are 13 kJ/mol (17%) off on average, which is over a hundredfold in rate. It orders 49 of 53 clearly different pairs of molecules' rates rightly, but its differences are about as far off as the measured ones are large. Against 19 etch rates of Si, Ge and their compounds, each taken as one site's barrier, it's 27 kJ/mol (30%) off, and orders only 16 of 21 clear pairs rightly, so it doesn't predict selectivities. Its 22 activation energies are 30 kJ/mol (51%) too low on average. No molecule tested an oxidation, fluoride's attack on Si, or any bond of Si or Ge but Si–O, and nothing tested HfO₂, ZrO₂, a low-k film or any III–V compound but AlN. For Si–O bonds, ωB97M-V's barriers are 13 kJ/mol (19%) too high on average for four methylsiloxanes with H₃O⁺ and OH⁻, but 30 (30%) too low against six etch rates of silica. In our own tests, three new searches in place of the one, with an earlier and less thorough way of following them up, moved 102 barriers by 4 kJ/mol (6%) on average, 13 of them by over 10, and by at most 26. Converging and vibrating the structures again in a triple-zeta basis on every atom moved 21 smaller cases' barriers by 1.2 kJ/mol (1.4%) on average, and by at most 4. The forces leave out the grid's response. Adding it, on a finer grid, moved 34 structures' free energies by 0.3 kJ/mol on average (0.4% of a typical barrier), and by at most 3.", "separate_reactants": {"about": "The zero of every level is the cluster alone at 1 mol/L, and the etchant together with its waters at 13.8 mol/L, which is pure water's 55.3 shared among such clusters, each in the continuum.", "cluster": {"centre": "Si2", "centre's_charge": 0.64, "centre's_neighbours": [{"atoms": "Si2–O1", "group": "OH, which leaves", "length_ang": 1.68, "bond_order": 0.74, "charge": -0.9, "hydrogen_bonds_accepted": 0}, {"atoms": "Si2–Ge3", "group": "GeH₃", "length_ang": 2.399, "bond_order": 0.94, "charge": 0.19, "angle_from_the_leaving_atom": 111}, {"atoms": "Si2–Ge4", "group": "GeH₃", "length_ang": 2.391, "bond_order": 0.97, "charge": 0.22, "angle_from_the_leaving_atom": 105}, {"atoms": "Si2–Ge5", "group": "GeH₃", "length_ang": 2.399, "bond_order": 0.94, "charge": 0.19, "angle_from_the_leaving_atom": 111}], "highest_filled_eV": -9.041, "lowest_empty_eV": 0.87}, "etchant_with_its_waters": {"molecules": "4 H₂O", "highest_filled_eV": -11.552}}, "mechanism": "associative: the centre takes a new group, and the bond breaks afterwards", "lowest_path_found": [{"point": "the reactants' complex", "molecules": "Ge₃SiH₁₀O + 4 H₂O", "free_energy_at_25_C_kJ_per_mol": {"ωB97M-V": 13.2, "PBE0-D3(BJ)": 8.5, "r²SCAN-D4": 8.9, "LC-ωPBE-D3(BJ)": 11.1, "ωB97M-V in C-PCM": 19.8}, "energy_without_thermal_terms_by_ωB97M-V_kJ_per_mol": -37.3, "centre": "Si2", "centre's_charge": 0.62, "centre's_neighbours": [{"atoms": "Si2–O5", "group": "OH, which leaves", "length_ang": 1.673, "bond_order": 0.75, "charge": -0.89, "hydrogen_bonds_accepted": 1}, {"atoms": "Si2–Ge1", "group": "GeH₃", "length_ang": 2.399, "bond_order": 0.95, "charge": 0.19, "angle_from_the_leaving_atom": 112}, {"atoms": "Si2–Ge3", "group": "GeH₃", "length_ang": 2.394, "bond_order": 0.96, "charge": 0.2, "angle_from_the_leaving_atom": 107}, {"atoms": "Si2–Ge4", "group": "GeH₃", "length_ang": 2.399, "bond_order": 0.94, "charge": 0.2, "angle_from_the_leaving_atom": 110}]}, {"point": "saddle 1", "what": "Between the two ends of its descents, Si2–O6 forms and H21 moves from O6 to O8.", "unstable_mode_per_cm": "14i", "that_mode_mostly_changes": ["O6–H21"], "free_energy_at_25_C_kJ_per_mol": {"ωB97M-V": 83.8, "PBE0-D3(BJ)": 78.8, "r²SCAN-D4": 72.2, "LC-ωPBE-D3(BJ)": 90.0, "ωB97M-V in C-PCM": 87.8}, "energy_without_thermal_terms_by_ωB97M-V_kJ_per_mol": 34.8, "note": "By ωB97M-V, with the thermal terms, it lies under a neighbouring minimum, and so is no barrier from that side.", "centre": "Si2", "centre's_charge": 0.87, "centre's_neighbours": [{"atoms": "Si2–O5", "group": "OH, which leaves", "length_ang": 1.719, "bond_order": 0.66, "charge": -0.86, "hydrogen_bonds_accepted": 1}, {"atoms": "Si2–Ge1", "group": "GeH₃", "length_ang": 2.608, "bond_order": 0.67, "charge": -0.06, "angle_from_the_leaving_atom": 90}, {"atoms": "Si2–Ge3", "group": "GeH₃", "length_ang": 2.407, "bond_order": 0.91, "charge": 0.16, "angle_from_the_leaving_atom": 121}, {"atoms": "Si2–Ge4", "group": "GeH₃", "length_ang": 2.406, "bond_order": 0.9, "charge": 0.15, "angle_from_the_leaving_atom": 122}, {"atoms": "Si2–O6", "group": "OH", "length_ang": 1.844, "bond_order": 0.45, "charge": -0.84, "hydrogen_bonds_accepted": 1, "angle_from_the_leaving_atom": 88}], "other_changing_bonds": [{"atoms": "O6–H21", "length_ang": 1.366, "bond_order": 0.29}, {"atoms": "O8–H21", "length_ang": 1.096, "bond_order": 0.54}]}, {"point": "intermediate 1", "what": "an adduct", "molecules": "Ge₃SiH₁₁O₂⁻ + H₃O⁺ + 2 H₂O", "free_energy_at_25_C_kJ_per_mol": {"ωB97M-V": 84.1, "PBE0-D3(BJ)": 79.2, "r²SCAN-D4": 72.4, "LC-ωPBE-D3(BJ)": 90.6, "ωB97M-V in C-PCM": 87.7}, "energy_without_thermal_terms_by_ωB97M-V_kJ_per_mol": 35.5, "centre": "Si2", "centre's_charge": 0.89, "centre's_neighbours": [{"atoms": "Si2–O5", "group": "OH, which leaves", "length_ang": 1.828, "bond_order": 0.47, "charge": -0.85, "hydrogen_bonds_accepted": 1}, {"atoms": "Si2–Ge1", "group": "GeH₃", "length_ang": 2.625, "bond_order": 0.66, "charge": -0.07, "angle_from_the_leaving_atom": 176}, {"atoms": "Si2–Ge3", "group": "GeH₃", "length_ang": 2.406, "bond_order": 0.9, "charge": 0.15, "angle_from_the_leaving_atom": 90}, {"atoms": "Si2–Ge4", "group": "GeH₃", "length_ang": 2.406, "bond_order": 0.91, "charge": 0.15, "angle_from_the_leaving_atom": 94}, {"atoms": "Si2–O9", "group": "OH", "length_ang": 1.718, "bond_order": 0.66, "charge": -0.86, "hydrogen_bonds_accepted": 1, "angle_from_the_leaving_atom": 89}]}, {"point": "saddle 2", "what": "Between the two ends of its descents, Si2–O5 breaks and H22 moves from O7 to O5.", "unstable_mode_per_cm": "80i", "that_mode_mostly_changes": ["O5–H22", "O7–H22"], "free_energy_at_25_C_kJ_per_mol": {"ωB97M-V": 81.0, "PBE0-D3(BJ)": 75.9, "r²SCAN-D4": 69.0, "LC-ωPBE-D3(BJ)": 86.7, "ωB97M-V in C-PCM": 84.0}, "energy_without_thermal_terms_by_ωB97M-V_kJ_per_mol": 35.7, "note": "By ωB97M-V, with the thermal terms, it lies under a neighbouring minimum, and so is no barrier from that side.", "centre": "Si2", "centre's_charge": 0.87, "centre's_neighbours": [{"atoms": "Si2–O5", "group": "OH, which leaves", "length_ang": 1.847, "bond_order": 0.45, "charge": -0.83, "hydrogen_bonds_accepted": 1}, {"atoms": "Si2–Ge1", "group": "GeH₃", "length_ang": 2.607, "bond_order": 0.68, "charge": -0.06, "angle_from_the_leaving_atom": 177}, {"atoms": "Si2–Ge3", "group": "GeH₃", "length_ang": 2.407, "bond_order": 0.9, "charge": 0.15, "angle_from_the_leaving_atom": 90}, {"atoms": "Si2–Ge4", "group": "GeH₃", "length_ang": 2.407, "bond_order": 0.91, "charge": 0.16, "angle_from_the_leaving_atom": 93}, {"atoms": "Si2–O9", "group": "OH", "length_ang": 1.718, "bond_order": 0.66, "charge": -0.86, "hydrogen_bonds_accepted": 1, "angle_from_the_leaving_atom": 88}], "other_changing_bonds": [{"atoms": "O5–H22", "length_ang": 1.353, "bond_order": 0.3}, {"atoms": "O7–H22", "length_ang": 1.103, "bond_order": 0.54}], "other_imaginary_modes_counted_as_real_per_cm": ["5i"]}, {"point": "the products' complex", "molecules": "Ge₃SiH₁₀O + 4 H₂O", "free_energy_at_25_C_kJ_per_mol": {"ωB97M-V": 11.2, "PBE0-D3(BJ)": 6.5, "r²SCAN-D4": 6.8, "LC-ωPBE-D3(BJ)": 9.1, "ωB97M-V in C-PCM": 17.9}, "energy_without_thermal_terms_by_ωB97M-V_kJ_per_mol": -37.3, "centre": "Si2", "centre's_charge": 0.62, "centre's_neighbours": [{"atoms": "Si2–O5", "group": "OH₂, which leaves", "length_ang": 3.711, "bond_order": 0, "charge": -0.78, "hydrogen_bonds_accepted": 1}, {"atoms": "Si2–Ge1", "group": "GeH₃", "length_ang": 2.399, "bond_order": 0.94, "charge": 0.2}, {"atoms": "Si2–Ge3", "group": "GeH₃", "length_ang": 2.399, "bond_order": 0.95, "charge": 0.19}, {"atoms": "Si2–Ge4", "group": "GeH₃", "length_ang": 2.395, "bond_order": 0.96, "charge": 0.21}, {"atoms": "Si2–O8", "group": "OH", "length_ang": 1.673, "bond_order": 0.75, "charge": -0.89, "hydrogen_bonds_accepted": 1}], "imaginary_modes_counted_as_real_per_cm": ["4i"]}], "barrier": {"at_25_C_kJ_per_mol": {"ωB97M-V": 84.1, "PBE0-D3(BJ)": 79.2, "r²SCAN-D4": 72.4, "LC-ωPBE-D3(BJ)": 90.6, "ωB97M-V in C-PCM": 87.8}, "range_over_the_methods_kJ_per_mol": 18.2, "that_range_as_percent_of_ωB97M-V's_barrier": 22, "by_ωB97M-V_it_runs": "from the separate reactants to intermediate 1", "its_parts_by_ωB97M-V_kJ_per_mol": {"energy_in_a_vacuum": 54.5, "the_continuum": -19.0, "zero_point_energy": 2.3, "thermal_enthalpy": -0.7, "minus_T_times_entropy": 47.0}, "the_same_rise_by_the_structures'_B3LYP-D4_kJ_per_mol": 95.1}, "rates": [{"celsius": 25, "barrier_by_ωB97M-V_kJ_per_mol": 84.1, "log10_of_the_rate_per_second_in_pure_water": {"ωB97M-V": -1.9, "PBE0-D3(BJ)": -1.1, "r²SCAN-D4": 0.1, "LC-ωPBE-D3(BJ)": -3.1, "ωB97M-V in C-PCM": -2.6}}, {"celsius": 80, "barrier_by_ωB97M-V_kJ_per_mol": 93.5, "log10_of_the_rate_per_second_in_pure_water": {"ωB97M-V": -1.0, "PBE0-D3(BJ)": -0.2, "r²SCAN-D4": 0.8, "LC-ωPBE-D3(BJ)": -1.9, "ωB97M-V in C-PCM": -1.6}}, {"celsius": 160, "barrier_by_ωB97M-V_kJ_per_mol": 107.8, "log10_of_the_rate_per_second_in_pure_water": {"ωB97M-V": 0.0, "PBE0-D3(BJ)": 0.6, "r²SCAN-D4": 1.4, "LC-ωPBE-D3(BJ)": -0.8, "ωB97M-V in C-PCM": -0.5}}], "other_saddles_or_held_points": {"about": "These are the structures' own B3LYP-D4 energies, with no thermal terms, above the reactants' complex. None is on the paths above.", "list": [{"between": ["the products' complex", "an adduct"], "is_a_saddle": true, "energy_kJ_per_mol": 98.2, "changing_bonds_ang": ["Si–Ge 2.51", "Si–O 1.88"]}, {"between": ["the products' complex", "an adduct"], "is_a_saddle": true, "energy_kJ_per_mol": 114.8, "changing_bonds_ang": ["O–H 1.79", "O–H 1.16", "O–H 1.27"]}]}, "starts_in_the_search": 11140, "doubts": ["Some of these results are doubtful; see the notes after them."], "series": ["Si–OH, with H or GeH₃ on the centre, in which what changes is the number of GeH₃ groups on the centre", "Si(GeH₃)₃–OH with each etchant"], "structures_ang": {"the separate cluster": ["O -1.601 1.310 -0.637", "Si -0.357 0.302 -0.127", "Ge -1.096 -1.977 -0.010", "Ge 0.245 1.088 2.049", "Ge 1.526 0.444 -1.608", "H -1.980 1.153 -1.516", "H -2.286 -2.132 0.962", "H -1.546 -2.491 -1.396", "H 0.051 -2.884 0.485", "H -0.954 1.015 3.019", "H 0.738 2.549 1.998", "H 1.381 0.213 2.617", "H 2.654 -0.492 -1.122", "H 1.140 0.020 -3.042", "H 2.087 1.881 -1.673"], "the reactants' complex": ["Ge 2.243 -0.169 -0.194", "Si 0.228 0.914 -0.918", "Ge -0.766 -0.369 -2.679", "Ge 0.773 3.108 -1.718", "O -0.893 1.015 0.320", "O 0.434 -1.708 2.987", "O -2.798 -0.951 0.398", "O -0.750 -2.747 0.750", "O 0.067 0.967 2.780", "H 2.019 -1.663 0.120", "H 2.833 0.502 1.065", "H 3.298 -0.077 -1.318", "H -2.194 0.128 -2.990", "H 0.078 -0.239 -3.965", "H -0.850 -1.866 -2.312", "H 1.413 3.966 -0.603", "H 1.778 3.025 -2.888", "H -0.483 3.853 -2.222", "H -0.536 1.052 1.258", "H -0.009 -2.104 3.752", "H -0.003 -2.113 2.194", "H -3.217 -0.994 -0.475", "H -2.190 -0.173 0.352", "H -0.130 -2.571 0.025", "H -1.521 -2.154 0.569", "H 0.229 -0.006 2.904", "H 0.947 1.374 2.806"], "saddle 1": ["Ge 0.877 0.807 -3.025", "Si 0.595 0.770 -0.433", "Ge 2.638 2.024 -0.212", "Ge 0.766 -1.628 -0.499", "O -0.918 1.573 -0.582", "O 0.311 0.705 1.389", "O -1.224 -3.102 2.412", "O -1.630 -0.513 2.281", "O -3.112 0.169 0.264", "H 0.467 2.134 -3.760", "H 0.094 -0.270 -3.855", "H 2.345 0.595 -3.527", "H 3.837 1.157 -0.668", "H 2.967 2.517 1.223", "H 2.648 3.276 -1.124", "H 1.836 -2.062 -1.531", "H 1.131 -2.336 0.835", "H -0.567 -2.261 -0.973", "H -1.111 1.892 -1.476", "H 0.269 1.579 1.812", "H -0.734 -0.001 1.911", "H -1.079 -3.406 3.323", "H -0.389 -3.291 1.950", "H -1.464 -1.508 2.329", "H -2.322 -0.334 1.561", "H -2.389 0.741 -0.100", "H -3.840 0.772 0.476"], "intermediate 1": ["Ge -2.659 1.456 0.996", "Si -0.953 -0.362 0.174", "Ge -0.252 1.175 -1.540", "Ge -2.798 -1.808 -0.371", "O 0.321 -1.554 -0.370", "O 3.511 1.054 -1.698", "O 2.721 -0.946 -0.209", "O 2.392 -0.100 2.202", "O -0.268 -0.410 1.749", "H -3.278 1.258 2.429", "H -2.151 2.940 1.080", "H -3.944 1.613 0.113", "H 0.679 2.275 -0.962", "H 0.508 0.561 -2.745", "H -1.477 1.924 -2.119", "H -3.627 -1.198 -1.527", "H -3.780 -1.964 0.819", "H -2.410 -3.244 -0.814", "H 0.285 -2.409 0.091", "H 2.837 1.754 -1.687", "H 3.599 0.812 -2.635", "H 1.685 -1.198 -0.352", "H 2.985 -0.180 -0.816", "H 1.408 -0.222 2.135", "H 2.742 -0.602 0.751", "H 2.685 -0.714 2.893", "H -0.760 0.090 2.416"], "saddle 2": ["Ge -2.686 1.441 1.020", "Si -0.966 -0.337 0.193", "Ge -0.240 1.207 -1.505", "Ge -2.783 -1.804 -0.391", "O 0.325 -1.536 -0.360", "O 3.534 0.998 -1.763", "O 2.701 -0.950 -0.206", "O 2.388 -0.054 2.207", "O -0.273 -0.405 1.763", "H -3.326 1.197 2.434", "H -2.202 2.928 1.143", "H -3.951 1.589 0.109", "H 0.714 2.280 -0.915", "H 0.506 0.589 -2.717", "H -1.452 1.985 -2.073", "H -3.591 -1.204 -1.568", "H -3.790 -1.967 0.776", "H -2.369 -3.237 -0.822", "H 0.280 -2.398 0.087", "H 2.875 1.712 -1.784", "H 3.625 0.722 -2.690", "H 1.635 -1.201 -0.337", "H 2.977 -0.207 -0.831", "H 1.408 -0.191 2.143", "H 2.737 -0.586 0.740", "H 2.690 -0.654 2.907", "H -0.764 0.084 2.439"], "the products' complex": ["Ge 1.142 -1.163 3.250", "Si 0.679 -0.570 0.973", "Ge -1.088 -1.973 0.154", "Ge 2.634 -0.898 -0.370", "O -2.306 1.632 0.850", "O -0.326 0.650 -2.849", "O 1.173 2.389 -1.342", "O 0.272 1.050 0.871", "O -2.800 1.043 -1.748", "H 1.552 -2.648 3.352", "H 2.292 -0.311 3.832", "H -0.099 -0.950 4.147", "H -2.433 -1.661 0.845", "H -1.287 -1.826 -1.369", "H -0.738 -3.449 0.444", "H 2.302 -0.834 -1.877", "H 3.251 -2.282 -0.076", "H 3.701 0.177 -0.070", "H -2.805 0.996 1.385", "H -0.051 -0.236 -2.566", "H -1.914 0.912 -2.176", "H 0.274 1.266 -2.360", "H 2.129 2.237 -1.404", "H -0.704 1.282 0.918", "H 0.906 1.973 -0.486", "H -3.213 1.771 -2.235", "H -2.543 1.421 -0.092"]}, "notes_on_the_results": {"doubts": ["For saddle 1: the surface is so flat that the vibrations don't confirm it as a saddle."]}, "run_times": ["search by a learned potential (OrbMol-v2) plus a model of solvation (27 atoms): 835 s on 32 vCPUs (AMD EPYC).", "convergence of saddles, with the descents to their ends, by B3LYP-D4 in C-PCM water, in PySCF, 8 runs (27 atoms): 517 to 1,675 s each on 8 vCPUs (AMD EPYC, Intel Xeon).", "relaxation of the lowest candidates by B3LYP-D4 in C-PCM water, in PySCF, 5 runs (15 to 27 atoms): 36 to 2,404 s each on 8 vCPUs (AMD EPYC).", "vibrations by B3LYP-D4 in C-PCM water, in PySCF, 5 runs (27 atoms): 626 to 926 s each on 32 vCPUs (AMD EPYC, Intel Xeon).", "def2-TZVPD single points in PySCF, in four functionals in SMD water, and in ωB97M-V also in C-PCM and a vacuum, 11 runs (3 to 27 atoms): 18 to 1,751 s each on 4 vCPUs (AMD EPYC, Intel Xeon).", "search by a learned potential (OrbMol-v2) plus a model of solvation, 2 runs (12 to 15 atoms): 23 to 287 s each on 16 vCPUs (AMD EPYC).", "vibrations by B3LYP-D4 in C-PCM water, in PySCF (15 atoms): 199 s on 16 vCPUs (Intel Xeon).", "relaxation of the lowest candidates by B3LYP-D4 in C-PCM water, in PySCF, 2 runs (3 to 12 atoms): 17 to 133 s each on 4 vCPUs (AMD EPYC).", "vibrations by B3LYP-D4 in C-PCM water, in PySCF, 2 runs (3 to 12 atoms): 7 to 235 s each on 4 vCPUs (AMD EPYC, Intel Xeon).", "search by a learned potential (OrbMol-v2) plus a model of solvation (3 atoms): 10 s on 4 vCPUs (AMD EPYC)."]}